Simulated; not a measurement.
{"property": "ideal shear strength", "host": "InN", "host_structure": "wurtzite", "load": "shear on (0 0 0 1) along [1 -1 0 0]", "series": ["Ideal strengths of wurtzite InN", "The ideal strength of wurtzite crystals in shear on (0 0 0 1) along [1 -1 0 0]"], "definition": "The crystal's (0 0 0 1) planes, whose normal is z, are sheared evenly towards [1 -1 0 0], which is x, with its atoms and the other five stresses relaxed. The ideal strength is the first peak of the true stress against the engineering strain, along a path that keeps the cell's periodicity and the symmetry that the load leaves. It is an upper bound for a crystal with no defects, and real ones usually fail far below it.", "method": "r²SCAN, PBEsol and RPBE each relaxed the crystal and followed its own path, in VASP 6.6.1 (a patched build), in a cell of 4 atoms with 2,304 k-points and Gaussian smearing of 0.1 eV. All values are from plane waves to 600 eV and the PAW datasets In_d_GW and N_GW_new. Stresses were corrected for the basis's Pulay stress. An optimiser of ours relaxed whatever the load's symmetry leaves free, until what was left should change the stress by about 1% or 0.02 GPa, though a point, even the peak, can be some 6% high where the crystal is about to give way. The highest point was then nudged, within that symmetry, and relaxed again more tightly. A fall of under 2% or 0.03 GPa isn't counted as a peak. The peak is the highest calculated point, so its strain can be off by half a step, and its stress can be about 2% low. HSE06 is a single point at r²SCAN's peak, on 144 k-points. Its stress is the slope of its energy along that path, with r²SCAN's change to the finer mesh added, so it only estimates its own peak. The runs had no spin, and at the highest stress a start from parallel moments found no lower state. r²SCAN's path was tested near its highest stress, and further back if it was unstable there. The test took the phonons by finite displacements (Phonopy), at the 8 wavevectors of a supercell of 32 atoms with 64 k-points, and long waves in every direction from the elastic constants under that stress. It misses instabilities at other wavevectors, and any that has healed by that strain. Wavevectors are in the conventional cell's reciprocal vectors. Gaps are those on the k-mesh. There is no spin–orbit coupling, zero-point motion or temperature.", "known_errors": "On the cases calculated so far, the main method missed its check against published measurements, most of them taken from abstracts or at second hand: a crystal's lowest limit in shear differed from the stress at an indenter's first pop-in by 38% (1.9 GPa) at the median of 22 crystals, and was the higher in 12, and the order was right in 83% of the pairs whose measurements differ by over 30%. In a sample of cases, a finer k-mesh with less smearing moved most peaks by under 1%, but several metals' by up to 7%. Where a curve pauses, the mesh can also decide whether that pause counts as the first peak, and so change the value severalfold. Single points in a second code, our DFT code, on the same structures gave most peak stresses within 2%, and all over 1 GPa within 6%. Where PBEsol's peak was estimated in the same way as HSE06's, as a test, it missed that functional's own by 1% at the median, but by over 10% in a few cases.", "peak_stress_GPa": {"r2SCAN": 10.6, "PBEsol": 9.99, "RPBE": 10.1, "HSE06": 11.6}, "agreement": "The methods span 1.61 GPa, or 15% of their mean size.", "strain_at_the_peak_percent": {"r2SCAN": 33.5, "PBEsol": 35.0, "RPBE": 35.0}, "how_the_path_ends": {"r2SCAN, PBEsol and RPBE": "The stress passes through a smooth peak."}, "earlier_instability": "In r²SCAN no tested phonon or long wave is clearly unstable at a strain of 28.0%, where the stress is 96% of its highest.", "peak_stress_over_modulus_under_this_load_r2SCAN": 0.209, "unstrained_crystal": {"space_group": "P6_3mc (186)", "conventional_cell_to_which_the_indices_refer": {"r2SCAN": {"a_ang": 3.547, "c_ang": 5.722, "gamma": 120.0}, "PBEsol": {"a_ang": 3.536, "c_ang": 5.711, "gamma": 120.0}, "RPBE": {"a_ang": 3.61, "c_ang": 5.835, "gamma": 120.0}}, "modulus_under_this_load_from_the_elastic_constants_r2SCAN_GPa": 51, "the_same_from_a_parabola_through_the_path's_first_three_points_r2SCAN_GPa": 51, "structure_r2SCAN": {"cell_ang": [[3.072, 1.774, 0.0], [-3.072, 1.774, 0.0], [0.0, 0.0, 5.722]], "atoms_ang": ["In -1.024 1.774 -0.007", "In 1.024 1.774 2.854", "N -1.024 1.774 2.164", "N 1.024 1.774 5.025"]}}, "path_r2SCAN": {"columns": ["strain_percent", "stress_GPa", "energy_meV_per_atom", "volume_change_percent", "strain_along_z_percent", "the_In–N_bond_that_stretches_most_ang", "gap_eV"], "rows": ["0.0 | 0.0 | 0.0 | 0.0 | 0.0 | 2.171 | 0.0", "1.4 | 0.71 | 0.5 | 0.0 | 0.0 | 2.171 | 0.0", "3.5 | 1.76 | 3.0 | 0.0 | 0.0 | 2.171 | 0.0", "7.0 | 3.47 | 12.0 | -0.1 | 0.2 | 2.173 | 0.0", "10.5 | 5.05 | 26.6 | -0.4 | 0.3 | 2.176 | 0.0", "14.0 | 6.46 | 46.6 | -0.7 | 0.5 | 2.181 | 0.0", "17.5 | 7.69 | 71.2 | -1.1 | 0.7 | 2.187 | 0.0", "21.0 | 8.72 | 100.1 | -1.6 | 0.9 | 2.196 | 0.0", "24.5 | 9.56 | 132.2 | -2.3 | 1.0 | 2.206 | 0.0", "28.0 | 10.2 | 166.7 | -3.1 | 1.1 | 2.219 | 0.0", "31.5 | 10.6 | 202.8 | -4.0 | 1.1 | 2.236 | 0.0", "33.5 | 10.6 | 223.5 | -4.5 | 1.1 | 2.251 | 0.0", "35.0 | 10.6 | 239.1 | -5.0 | 1.1 | 2.262 | 0.0", "36.8 | 10.4 | 256.8 | -5.6 | 1.0 | 2.28 | 0.0", "38.5 | 9.84 | 273.0 | -6.2 | 1.0 | 2.319 | 0.0"]}, "tests_of_stability_r2SCAN": {"columns": ["strain_percent", "lowest_phonon", "stiffness_of_the_softest_long_wave_GPa"], "rows": ["28.0 | 1.26 THz at q = (0, 0, 0.5) | 12.5"]}, "path_PBEsol_strain_percent_and_stress_GPa": "0.0 0.0; 1.4 0.67; 3.5 1.67; 7.0 3.29; 10.5 4.8; 14.0 6.14; 17.5 7.3; 21.0 8.28; 24.5 9.06; 28.0 9.63; 31.5 9.97; 35.0 9.99; 36.8 9.88; 38.5 9.39", "path_RPBE_strain_percent_and_stress_GPa": "0.0 0.0; 1.4 0.65; 3.5 1.63; 7.0 3.2; 10.5 4.66; 14.0 5.98; 17.5 7.12; 21.0 8.09; 24.5 8.88; 28.0 9.5; 31.5 9.93; 35.0 10.1; 36.8 10.1; 38.5 9.68", "at_the_highest_stress_r2SCAN": {"space_group": "Cm (8)", "stresses_xx_yy_zz_yz_xz_xy_GPa_tension_positive": [0.0, 0.01, 0.01, 0.0, 10.6, 0.0], "bonds_in_the_cell_with_their_lengths_unstrained_and_here_ang": ["1 In–N: 2.16 to 2.24", "1 In–N: 2.17 to 2.25", "2 In–N: 2.16 to 2.20", "1 In–N: 2.16 to 2.18", "1 In–N: 2.17 to 2.19", "2 In–N: 2.16 to 2.13"], "structure": {"cell_ang": [[2.883, 1.785, 0.0], [-2.883, 1.785, 0.0], [1.916, 0.0, 5.784]], "atoms_ang": ["In -1.037 1.785 0.083", "In 1.805 1.785 2.972", "N -0.268 1.785 2.132", "N 2.862 1.785 4.959"]}}, "gaps_there_on_HSE06's_mesh_eV": {"HSE06": 0.19, "r2SCAN": 0.29}, "run_times": ["r²SCAN relaxation of the crystal, in VASP (4 atoms): 453 s on 16 vCPUs (AMD EPYC).", "r²SCAN relaxations along the path, in VASP, 5 runs (4 atoms): 787 to 1,735 s each on 16 vCPUs (AMD EPYC).", "r²SCAN single point at the peak, and a trial of moments, in VASP (4 atoms): 1,005 s on 16 vCPUs (AMD EPYC).", "HSE06 single point at the peak, in VASP (4 atoms): 2,406 s on 32 vCPUs (AMD EPYC).", "r²SCAN single point at the peak, in VASP (4 atoms): 41 s on 16 vCPUs (AMD EPYC).", "r²SCAN phonons and stiffness of the unstrained crystal, in VASP (32 atoms): 7,114 s on 32 vCPUs (AMD EPYC).", "r²SCAN phonons and stiffness of the strained crystal, in VASP (32 atoms): 22,589 s on 32 vCPUs (AMD EPYC).", "PBEsol relaxation of the crystal, in VASP (4 atoms): 81 s on 16 vCPUs (AMD EPYC).", "PBEsol relaxations along the path, in VASP, 2 runs (4 atoms): 1,230 to 1,447 s each on 16 vCPUs (AMD EPYC).", "RPBE relaxation of the crystal, in VASP (4 atoms): 126 s on 16 vCPUs (AMD EPYC).", "RPBE relaxations along the path, in VASP, 2 runs (4 atoms): 531 to 1,346 s each on 16 vCPUs (AMD EPYC, Intel Xeon)."]}